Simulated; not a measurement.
{"reaction": "Ru(tmm)(CO)2 + CH3CH2I → Ru(C2H5)(tmm)I(CO)2", "what": "Oxidative addition in the gas: the metal inserts into the C–I bond of CH3CH2I.", "abbreviations": {"tmm": "trimethylenemethane, C4H6"}, "about": "One reaction of two uncharged molecules in the gas. The first is a precursor for atomic layer or chemical vapour deposition, a fragment of one or the product of its earlier exchanges, and the other a co-reactant, etchant, by-product or radical that it may meet. Such reactions run where doses overlap, and are only analogues of those on a surface. The reaction was listed by rule, so the same pair may react faster in another way, and its molecules may never have been made. Each is taken as a monomer, though some, such as BH3 and many of Al's, dimerise. Formulas show which atoms are joined, and no multiple bonds.", "method": {"program": "PySCF 2.15.1, in Gaussian basis sets with density fitting. Elements beyond Kr have scalar-relativistic core potentials, and lighter ones no relativity.", "search": "The learned potential OrbMol-v2 searched each molecule's shapes, conformers and spins. It sought the path from random guesses with the bonds half made, and by drawing the free molecules together, and followed each saddle down on both sides. Isomers of one complex are taken to interconvert freely.", "structures": "The lowest few forms of each molecule and the lowest path's saddles were relaxed in ωB97X-D3(BJ), in def2-TZVP with def2-SVP on C and H. So were that path's intermediates, and the reactants' complex and the deepest one where the potential binds them by over 34 kJ/mol, in one whole spin. That functional also gave the harmonic vibrations (by finite differences), the dipoles, the Mayer bond orders and the Hirshfeld charges, whose free atoms are spherical, spin-restricted Hartree–Fock ones.", "energies": "Single points on those structures in def2-TZVPD, with no counterpoise correction. ωB97M-V is the main method, and each molecule has the spin that is lowest in it. Open shells are unrestricted, and so is a singlet saddle, pair's complex or molecule with a partly filled d shell, where ωB97X-D3(BJ) finds that lower. Those states were tested for stability only in that functional, from which the others start. The d⁰ molecules of Cr, Ru and Os were tested too, unless a doubt says otherwise, but are taken as open shells only where all four functionals prefer that by 8 kJ/mol or more, since exact exchange favours it. Other singlet molecules are restricted and untested. r²SCAN has no exact exchange, and usually puts barriers too low. Spin–orbit coupling is left out, but for the levels of free O, OH and halogen atoms, which are from separate first-order PBE0 runs in our DFT code.", "thermal_terms": "Ideal gases at 1 bar, of rigid rotors with unscaled harmonic vibrations, each in one conformer. The entropy of modes under about 100 cm⁻¹ is damped by Grimme's formula. All the methods share these terms.", "rates": "Transition-state theory from the free reactants over each saddle, with Eckart's tunnelling. That is in series with their meeting, as hard spheres 5 Å across, and with the products' parting, by detailed balance with such a meeting (or for a single product, with its falling apart at kT/h). They're forward rates, in the limit of high pressure, with any complex in a steady state. An error of 10 kJ/mol changes one eightfold at 300 °C. The shared entropies' error can be tenfold too, and isn't in the spread."}, "known_errors": ["Against measurements on small molecules, ωB97M-V missed three of our five marks. Its reaction enthalpies are off by 7 kJ/mol on average (8%) in 27 cases with no transition metal, which passed, and by 20 (24%) in 14 with one, which missed. Its 16 rates of abstraction are off threefold on average, which passed. Its 12 other rates are off twentyfold, and their changes between like cases by 106%, which missed. The worst are its only two of transition metals: Ti(NMe2)4 with NH3 is ten million times too slow, for no known reason, and Fe(CO)4 with H2, which changes spin, 20,000 times too fast. Its 20 activation energies are off by 7 kJ/mol (42%), which missed. In that order CCSD(T), which lacks that Ti case, is off by 6%, 16%, elevenfold, eightfold and 21%. Four more cases have no calculated rate. Nearly all the rates are of silanes and germanes, and none is of Mo, W, Ru, Rh or Ir, nor of an exchange between centres, a silylation, an addition to an oxo or a transfer of O.", "In 47 random cases with a rate, most of them small, a separate search from other random starts gave one over ten times higher in 1 (2%), by 300,000 times, and over ten times lower in 2.", "DFT refines only the potential's lowest saddle for a stage, unless that fails. "], "molecules": {"Ru(tmm)(CO)2": {"spin": "singlet", "charges_e": ["Ru +0.34"], "dipole_D": 1.52, "symmetry_number": 1}, "CH3CH2I": {"spin": "singlet", "reacting_bonds": ["C–I 2.13 Å, order 1.03"], "charges_e": ["C -0.08"], "dipole_D": 1.91, "symmetry_number": 1}, "Ru(C2H5)(tmm)I(CO)2": {"spin": "singlet", "reacting_bonds": ["Ru–C 2.23 Å, order 0.85", "Ru–I 2.71 Å, order 0.89"], "charges_e": ["Ru +0.34"], "dipole_D": 5.19, "symmetry_number": 1}}, "the_parted_bond_in_the_product": "C–I 4.59 Å, order 0.00", "reaction_enthalpy_at_298_K_kJ_mol": {"ωB97M-V": -39.7, "PW6B95-D3(BJ)": -32.8, "PBE0-D3(BJ)": -37.2, "r²SCAN-D4": -41.4, "range": "8.6 kJ/mol, 23% of their mean size", "signs": "agree"}, "of_which_zero_point_kJ_mol": 6.0, "reaction_entropy_at_298_K_J_mol_K": -185.8, "ωB97M-V_reaction_free_energy_at_1_bar_kJ_mol": {"100 °C": 30.2, "200 °C": 49.5, "300 °C": 68.5, "400 °C": 87.5}, "paths": [{"whole_spin": "singlet", "tries": 176, "path": "The lowest found. A lower one may exist.", "stages": [{"saddle_between": "the reactants' complex and the product, by descents on the potential, whose saddle is like this one", "imaginary_mode_cm-1": "410i", "enthalpy_over_the_free_reactants_at_298_K_kJ_mol": {"ωB97M-V": 60.0, "PW6B95-D3(BJ)": 51.5, "PBE0-D3(BJ)": 50.8, "r²SCAN-D4": 42.4, "range": "17.6 kJ/mol, 34% of their mean size", "signs": "agree"}, "of_which_zero_point_kJ_mol": 0.9, "entropy_at_298_K_J_mol_K": -182.5, "parting": ["C–I 2.61 Å, order 0.53"], "forming": ["Ru–C 2.70 Å, order 0.34", "Ru–I 2.75 Å, order 0.60"], "charge_on_the_first_reactants_atoms_e": -0.03, "structure_Å": "Ru 0.00 0.00 0.00; C 0.14 1.71 -1.41; H -0.59 1.69 -2.22; H 0.32 2.69 -0.94; C 1.23 0.78 -1.46; C 2.00 0.73 -0.24; H 2.78 -0.03 -0.15; H 2.21 1.67 0.27; C 0.91 -0.51 -1.97; H 0.18 -0.60 -2.78; H 1.66 -1.30 -1.92; C -0.23 0.87 1.67; O -0.26 1.42 2.68; C 0.48 -1.65 0.84; O 0.83 -2.63 1.31; C -3.44 0.73 1.10; H -3.97 1.68 1.33; H -4.19 -0.03 0.85; H -2.92 0.42 2.02; C -2.50 1.01 -0.03; H -1.83 1.85 0.15; H -2.95 1.10 -1.02; I -2.18 -1.44 -0.86"}], "lowest_complexes_found": [{"what": "the reactants' complex", "enthalpy_over_the_free_reactants_at_298_K_kJ_mol": {"ωB97M-V": -102.0, "PW6B95-D3(BJ)": -98.0, "PBE0-D3(BJ)": -105.4, "r²SCAN-D4": -100.5, "range": "7.4 kJ/mol, 7% of their mean size", "signs": "agree"}, "entropy_at_298_K_J_mol_K": -173.3, "parting": ["C–I 2.13 Å, order 1.00"], "forming": ["Ru–C 3.77 Å, order 0.00", "Ru–I 2.66 Å, order 0.57"], "charge_on_the_first_reactants_atoms_e": -0.21}]}], "rates": {"°C": [100, 200, 300, 400], "log10_rate_constant_cm3_per_molecule_and_s": {"ωB97M-V": [-24.4, -22.5, -21.2, -20.3], "PW6B95-D3(BJ)": [-23.2, -21.5, -20.4, -19.6], "PBE0-D3(BJ)": [-23.1, -21.5, -20.4, -19.6], "r²SCAN-D4": [-21.9, -20.5, -19.6, -18.9], "range": [2.5, 2.0, 1.6, 1.4]}, "ωB97M-V_log10_chance_per_collision": [-14.7, -12.9, -11.7, -10.8], "ωB97M-V_limited_at_300_°C_by": "a saddle", "ωB97M-V_tunnelling_factor_at_the_highest_saddle": [1.1, 1.1, 1.0, 1.0]}, "doubts": ["A single product has to lose its energy in collisions, so at a reactor's low pressure the rate can be far lower, or the product may fall apart in another way.", "Only side-on paths were sought, and none by attack on the carbon's back or by radicals.", "Some of these results are doubtful; see the notes after them."], "notes_on_the_results": {"doubts": ["In ωB97X-D3(BJ) Ru(C2H5)(tmm)I(CO)2 has a singlet form at least 24 kJ/mol lower, in which a new C–C bond has formed, so it may not last.", "The product's values are for its lowest isomer, whose new ligands are 137° apart. The path may end in a higher isomer that has them side by side, and no way between the two was sought."]}, "run_times": ["search over shapes, conformers and spins, with the learned potential OrbMol-v2, 3 runs (8 to 23 atoms): 19 to 171 s each on 4 vCPUs (AMD EPYC).", "ωB97X-D3(BJ) relaxations and vibrations, and single points in four functionals, in PySCF (15 atoms): 1,134 s on 8 vCPUs (AMD EPYC).", "ωB97X-D3(BJ) relaxations and vibrations, and single points in four functionals, in PySCF (8 atoms): 100 s on 4 vCPUs (AMD EPYC).", "ωB97X-D3(BJ) relaxations and vibrations, and single points in four functionals, in PySCF (23 atoms): 6,050 s on 16 vCPUs (AMD EPYC).", "search for a reaction's path, with the learned potential OrbMol-v2, 2 runs (23 atoms): 863 to 1,325 s each on 16 vCPUs (AMD EPYC).", "ωB97X-D3(BJ) saddle search and vibrations, and single points in four functionals, in PySCF (23 atoms): 1,952 s on 16 vCPUs (AMD EPYC).", "ωB97X-D3(BJ) relaxation of a complex, its vibrations, and single points in four functionals, in PySCF (23 atoms): 2,490 s on 16 vCPUs (AMD EPYC)."]}